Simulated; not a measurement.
{"series": "Selective deposition: HfCp(NMe₂)₃ [(cyclopentadienyl)tris(dimethylamido)hafnium] on a layer of Hthd [2,2,6,6-tetramethyl-3,5-heptanedione (enol)] on each surface", "what_changes": "the surface", "about": "These values are gathered from the members' own records, and the series may have further members that aren't given here. A pair of members is compared in the methods that have both. The methods disagree on it if two put it in opposite orders, each by more than any stated margin, and it's otherwise too close to tell if one is within that margin. Signs are counted likewise. A percentage is null where the mean size is within the margin. Agreement between methods doesn't show that they're right.", "quantities": [{"quantity": "the whole precursor's adsorption energy on the full layer, in eV", "methods_and_checks": ["Plane-wave PAW DFT on slabs in the DFT code. Learned potentials proposed the structures, r²SCAN+rVV10 converged them, and any other method is a single point on those. Energies have no zero-point terms. Each member has the fastest of its searched reactions, by transition-state theory at 250 °C and 10 Pa, so the sort can change along the series. A product can fall back until its by-product leaves, or until a further step uses it up, which is assumed to take a second. An H atom that splits off an arriving molecule on a metal is assumed not to return. The layer is one packing in a small periodic cell, on an ideal slab, and a missing molecule repeats in every cell. A real layer has a range of gaps, and boundaries and dirt, and can spread aside to make room. A co-reactant can also change it, as by hydrolysing a silane's remaining ligands. So these numbers don't say whether a real film grows. No barrier in a layer has been checked against a measurement. Forty cases on layers were searched again, from another seed and with twice the effort. In r²SCAN+rVV10, 76 bound states moved by 0.06 eV on average (5% of the binding), and three were lower by 0.2 to 0.9 eV. 126 reactions' tops moved by 0.15 eV (13% of their mean distance from the gas's level): 12 were lower by 0.2 to 1.3 eV, and 14 higher by 0.2 to 1.0. So the fastest rate at 250 °C moved over a hundredfold on 17 of 75 faces. Both searches share their potentials and their rules for sites, and can miss the same path. These are calculated steps on ideal slabs, and no forecast of whether or where a film grows, even where the methods agree. A rule that we built on such steps called 22 of 50 published cases of selective deposition rightly (44%), where always saying “no selectivity” gets 25."], "members": [{"member": "amorphous SiO₂ with 4.1 OH per nm²", "r²SCAN+rVV10": -0.88, "rev-vdW-DF2": -0.79, "optB88-vdW": -1.21, "HSE06-D3(BJ)": -0.93, "ωB97M-V": -1.07}, {"member": "bare Cu(111)", "r²SCAN+rVV10": -0.97, "rev-vdW-DF2": -0.78, "optB88-vdW": -1.24}, {"member": "bare Ru(0001)", "r²SCAN+rVV10": -0.7, "rev-vdW-DF2": -0.6, "optB88-vdW": -0.88}, {"member": "bare W(110)", "r²SCAN+rVV10": -0.78, "rev-vdW-DF2": -0.6, "optB88-vdW": -0.93}]}, {"quantity": "the energy of the fastest reaction's top on the full layer, from the reactants, in eV", "methods_and_checks": ["Plane-wave PAW DFT on slabs in the DFT code. Learned potentials proposed the structures, r²SCAN+rVV10 converged them, and any other method is a single point on those. Energies have no zero-point terms. Each member has the fastest of its searched reactions, by transition-state theory at 250 °C and 10 Pa, so the sort can change along the series. A product can fall back until its by-product leaves, or until a further step uses it up, which is assumed to take a second. An H atom that splits off an arriving molecule on a metal is assumed not to return. The layer is one packing in a small periodic cell, on an ideal slab, and a missing molecule repeats in every cell. A real layer has a range of gaps, and boundaries and dirt, and can spread aside to make room. A co-reactant can also change it, as by hydrolysing a silane's remaining ligands. So these numbers don't say whether a real film grows. No barrier in a layer has been checked against a measurement. Forty cases on layers were searched again, from another seed and with twice the effort. In r²SCAN+rVV10, 76 bound states moved by 0.06 eV on average (5% of the binding), and three were lower by 0.2 to 0.9 eV. 126 reactions' tops moved by 0.15 eV (13% of their mean distance from the gas's level): 12 were lower by 0.2 to 1.3 eV, and 14 higher by 0.2 to 1.0. So the fastest rate at 250 °C moved over a hundredfold on 17 of 75 faces. Both searches share their potentials and their rules for sites, and can miss the same path. These are calculated steps on ideal slabs, and no forecast of whether or where a film grows, even where the methods agree. A rule that we built on such steps called 22 of 50 published cases of selective deposition rightly (44%), where always saying “no selectivity” gets 25."], "members": [{"member": "amorphous SiO₂ with 4.1 OH per nm²", "note": "O–H* + HfCp(NMe₂)₃ → O–Hf(C₅H₅)(NMe₂)₂* + HNMe₂.", "r²SCAN+rVV10": 0.4, "rev-vdW-DF2": 0.59, "optB88-vdW": 0.08, "HSE06-D3(BJ)": 0.43, "ωB97M-V": 0.08}, {"member": "bare Cu(111)", "note": "HfCp(NMe₂)₃ → C₁₁H₂₂HfN₃* + H*, by C–H scission. Its product has a HfC₁₁H₂₂N₃ with no bond to the face or the layer. Whether that would stay wasn't calculated. Somewhere on its path inhibitors have moved across the face, with no barrier calculated for that.", "r²SCAN+rVV10": 0.15, "rev-vdW-DF2": 0.32, "optB88-vdW": -0.12}, {"member": "bare Ru(0001)", "note": "HfCp(NMe₂)₃ → C₁₁H₂₂HfN₃* + H*, by C–H scission. Its product has a HfC₁₁H₂₂N₃ with no bond to the face or the layer. Whether that would stay wasn't calculated.", "r²SCAN+rVV10": 1.43, "rev-vdW-DF2": 1.71, "optB88-vdW": 1.45}, {"member": "bare W(110)", "note": "HfCp(NMe₂)₃ → C₁₁H₂₂HfN₃* + H*, by C–H scission. Its product has a HfC₁₁H₂₂N₃ with no bond to the face or the layer. Whether that would stay wasn't calculated.", "r²SCAN+rVV10": 0.33, "rev-vdW-DF2": 0.48, "optB88-vdW": 0.18}]}, {"quantity": "the whole precursor's adsorption energy on the layer with one molecule missing, in eV", "methods_and_checks": ["Plane-wave PAW DFT on slabs in the DFT code. Learned potentials proposed the structures, r²SCAN+rVV10 converged them, and any other method is a single point on those. Energies have no zero-point terms. Each member has the fastest of its searched reactions, by transition-state theory at 250 °C and 10 Pa, so the sort can change along the series. A product can fall back until its by-product leaves, or until a further step uses it up, which is assumed to take a second. An H atom that splits off an arriving molecule on a metal is assumed not to return. The layer is one packing in a small periodic cell, on an ideal slab, and a missing molecule repeats in every cell. A real layer has a range of gaps, and boundaries and dirt, and can spread aside to make room. A co-reactant can also change it, as by hydrolysing a silane's remaining ligands. So these numbers don't say whether a real film grows. No barrier in a layer has been checked against a measurement. Forty cases on layers were searched again, from another seed and with twice the effort. In r²SCAN+rVV10, 76 bound states moved by 0.06 eV on average (5% of the binding), and three were lower by 0.2 to 0.9 eV. 126 reactions' tops moved by 0.15 eV (13% of their mean distance from the gas's level): 12 were lower by 0.2 to 1.3 eV, and 14 higher by 0.2 to 1.0. So the fastest rate at 250 °C moved over a hundredfold on 17 of 75 faces. Both searches share their potentials and their rules for sites, and can miss the same path. These are calculated steps on ideal slabs, and no forecast of whether or where a film grows, even where the methods agree. A rule that we built on such steps called 22 of 50 published cases of selective deposition rightly (44%), where always saying “no selectivity” gets 25."], "members": [{"member": "amorphous SiO₂ with 4.1 OH per nm²", "r²SCAN+rVV10": -1.05, "rev-vdW-DF2": -0.93, "optB88-vdW": -1.33, "HSE06-D3(BJ)": -1.12, "ωB97M-V": -1.13}, {"member": "bare Cu(111)", "r²SCAN+rVV10": -1.43, "rev-vdW-DF2": -1.2, "optB88-vdW": -1.58}, {"member": "bare Ru(0001)", "r²SCAN+rVV10": -2.23, "rev-vdW-DF2": -1.92, "optB88-vdW": -2.06}, {"member": "bare W(110)", "r²SCAN+rVV10": -2.82, "rev-vdW-DF2": -2.23, "optB88-vdW": -2.28}]}, {"quantity": "the energy of the fastest reaction's top on the layer with one molecule missing, from the reactants, in eV", "methods_and_checks": ["Plane-wave PAW DFT on slabs in the DFT code. Learned potentials proposed the structures, r²SCAN+rVV10 converged them, and any other method is a single point on those. Energies have no zero-point terms. Each member has the fastest of its searched reactions, by transition-state theory at 250 °C and 10 Pa, so the sort can change along the series. A product can fall back until its by-product leaves, or until a further step uses it up, which is assumed to take a second. An H atom that splits off an arriving molecule on a metal is assumed not to return. The layer is one packing in a small periodic cell, on an ideal slab, and a missing molecule repeats in every cell. A real layer has a range of gaps, and boundaries and dirt, and can spread aside to make room. A co-reactant can also change it, as by hydrolysing a silane's remaining ligands. So these numbers don't say whether a real film grows. No barrier in a layer has been checked against a measurement. Forty cases on layers were searched again, from another seed and with twice the effort. In r²SCAN+rVV10, 76 bound states moved by 0.06 eV on average (5% of the binding), and three were lower by 0.2 to 0.9 eV. 126 reactions' tops moved by 0.15 eV (13% of their mean distance from the gas's level): 12 were lower by 0.2 to 1.3 eV, and 14 higher by 0.2 to 1.0. So the fastest rate at 250 °C moved over a hundredfold on 17 of 75 faces. Both searches share their potentials and their rules for sites, and can miss the same path. These are calculated steps on ideal slabs, and no forecast of whether or where a film grows, even where the methods agree. A rule that we built on such steps called 22 of 50 published cases of selective deposition rightly (44%), where always saying “no selectivity” gets 25."], "members": [{"member": "amorphous SiO₂ with 4.1 OH per nm²", "note": "O–H* + HfCp(NMe₂)₃ → O–Hf(C₅H₅)(NMe₂)₂* + HNMe₂. Its top is a constrained structure, and no saddle. Somewhere on its path other bonds changed too, or an inhibitor was pushed up.", "r²SCAN+rVV10": -1.11, "rev-vdW-DF2": -0.9, "optB88-vdW": -1.34, "HSE06-D3(BJ)": -1.07, "ωB97M-V": -1.16}, {"member": "bare Cu(111)", "note": "HfCp(NMe₂)₃ → C₁₁H₂₂HfN₃* + H*, by C–H scission. Its product has a HfC₁₁H₂₂N₃ with no bond to the face or the layer. Whether that would stay wasn't calculated. Somewhere on its path inhibitors have moved across the face, with no barrier calculated for that.", "r²SCAN+rVV10": -0.73, "rev-vdW-DF2": -0.5, "optB88-vdW": -0.81}, {"member": "bare Ru(0001)", "note": "HfCp(NMe₂)₃ → C₁₁H₂₂HfN₃* + H*, by C–H scission.", "r²SCAN+rVV10": -1.68, "rev-vdW-DF2": -1.33, "optB88-vdW": -1.52}, {"member": "bare W(110)", "note": "HfCp(NMe₂)₃ → C₁₁H₂₂HfN₃* + H*, by C–H scission.", "r²SCAN+rVV10": -2.35, "rev-vdW-DF2": -1.82, "optB88-vdW": -1.81}]}]}